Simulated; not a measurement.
{"series": "Adsorption of MoO2Cl2 on hydroxylated crystalline oxides", "what_changes": "the oxide", "about": "These values are gathered from the members' own records, and the series may have further members that aren't given here. A pair of members is compared in the methods that have both. The methods disagree on it if two put it in opposite orders, each by more than any stated margin, and it's otherwise too close to tell if one is within that margin. Signs are counted likewise. A percentage is null where the mean size is within the margin. Agreement between methods doesn't show that they're right.", "quantities": [{"quantity": "adsorption energy, in eV", "methods_and_checks": ["Plane-wave PAW DFT, with one adsorbate in a periodic slab's cell. A learned potential proposed the poses, r²SCAN+rVV10 relaxed the best, and the other functionals took its lowest structure, which they relaxed again on metals and left as it was elsewhere, so another form may be lower in them. Each value is for the lowest structure found in which the adsorbate stays whole, counted from the clean slab and the free adsorbate, and is negative for binding. A member that reacted in every start, or in effect in its lowest structure, is missing. Reactions weren't searched for and no barrier was calculated, so a member with no remark on a lower product may be only metastable too. Members can also differ in their cell, as each one's coverage shows, and unlike surfaces in their slab's thickness and in how fully they're ended."], "members": [{"member": "hydroxylated MgO(111), with 13.1 bridging OH per nm²", "note": "1.1 per nm²; Mo bonded to the surface's O at 2.09 Å, hydrogen-bonded, with 1 Mg–O bond of the slab opened; its class is unchecked against measurements", "r²SCAN+rVV10": -1.26, "rev-vdW-DF2": -1.12, "RPBE-D3": -1.37, "HSE06-D3": -1.57, "ωB97M-V": -1.22}, {"member": "hydroxylated anatase TiO₂(001), with 4.7 terminal OH per nm²", "note": "0.8 per nm²; Mo bonded to the surface's O at 1.93 Å; its class is unchecked against measurements; its own record has a doubt", "r²SCAN+rVV10": -1.28, "rev-vdW-DF2": -0.88, "RPBE-D3": -0.74, "HSE06-D3": -1.35, "ωB97M-V": -1.23}, {"member": "hydroxylated wurtzite ZnO(0001), with 5.6 bridging OH per nm²", "note": "0.9 per nm²; Mo bonded to the surface's O at 1.78 Å, with 1 Mo–Cl bond much stretched, with 7 Zn–O and 1 O–H bonds of the slab opened; its class is unchecked against measurements; its own record has a doubt", "r²SCAN+rVV10": -3.69, "rev-vdW-DF2": -3.2, "RPBE-D3": -3.52, "HSE06-D3": -3.92, "ωB97M-V": -3.56}, {"member": "hydroxylated β-Ga₂O₃(010), with 5.8 terminal OH and 5.8 bridging OH per nm²", "note": "0.7 per nm²; Mo bonded to the surface's O at 2.26 Å, hydrogen-bonded; counted from a metastable form of the clean slab; its class is unchecked against measurements", "r²SCAN+rVV10": -1.6, "rev-vdW-DF2": -1.29, "RPBE-D3": -1.26, "HSE06-D3": -1.7, "ωB97M-V": -1.71}, {"member": "hydroxylated bixbyite Y₂O₃(111), with 3.1 bridging OH per nm²", "note": "0.5 per nm²; Mo bonded to the surface's O at 1.88 Å, hydrogen-bonded; the search also met a lower product of a reaction, at -3.39 eV in r²SCAN+rVV10; its class is unchecked against measurements", "r²SCAN+rVV10": -3.03, "rev-vdW-DF2": -2.61, "RPBE-D3": -2.34, "HSE06-D3": -3.11, "ωB97M-V": -2.91}, {"member": "hydroxylated monoclinic ZrO₂(-111), with 4.5 bridging OH per nm²", "note": "0.8 per nm²; Mo bonded to the surface's O at 2.00 Å, hydrogen-bonded, with 1 Zr–O bond of the slab opened; its class is unchecked against measurements", "r²SCAN+rVV10": -2.67, "rev-vdW-DF2": -2.21, "RPBE-D3": -1.93, "HSE06-D3": -2.87, "ωB97M-V": -2.68}, {"member": "hydroxylated bixbyite In₂O₃(111), with 3.4 bridging OH per nm²", "note": "0.6 per nm²; Mo bonded to the surface's O at 1.78 Å, with 1 In–O and 1 O–H bonds of the slab opened; its class is unchecked against measurements", "r²SCAN+rVV10": -2.81, "rev-vdW-DF2": -2.1, "RPBE-D3": -1.93, "HSE06-D3": -3.02, "ωB97M-V": -2.88}, {"member": "hydroxylated rutile SnO₂(110), with 4.7 terminal OH and 4.7 bridging OH per nm²", "note": "0.8 per nm²; Mo bonded to the surface's O at 2.22 Å, hydrogen-bonded; its class is unchecked against measurements", "r²SCAN+rVV10": -1.0, "rev-vdW-DF2": -0.6, "RPBE-D3": -0.47, "HSE06-D3": -1.1, "ωB97M-V": -1.05}, {"member": "hydroxylated hexagonal La₂O₃(0001), with 10.0 OH per nm²", "note": "0.8 per nm²; Mo bonded to the surface's O at 1.86 Å, hydrogen-bonded, with 1 Mo–Cl bond much stretched, with 1 O–H bond of the slab opened; counted from a metastable form of the clean slab; its class is unchecked against measurements; its own record has a doubt", "r²SCAN+rVV10": -3.17, "rev-vdW-DF2": -2.77, "RPBE-D3": -2.54, "HSE06-D3": -3.3, "ωB97M-V": -3.07}, {"member": "hydroxylated monoclinic HfO₂(-111), with 2.3 terminal OH and 2.3 bridging OH per nm²", "note": "0.8 per nm²; O bonded to the surface's Hf at 2.17 Å; its class is unchecked against measurements", "r²SCAN+rVV10": -2.41, "rev-vdW-DF2": -1.9, "RPBE-D3": -1.52, "HSE06-D3": -2.44, "ωB97M-V": -2.41}], "agreement": {"margin": 0.05, "all methods": {"on_each_member's_sign": {"agree": 10, "disagree": 0}, "on_each_pair's_order": {"agree": 41, "disagree": 2, "too_close_to_tell": 2}}, "rev-vdW-DF2 against r²SCAN+rVV10": {"on_each_member's_sign": {"agree": 10, "disagree": 0}, "on_each_pair's_order": {"agree": 43, "disagree": 1, "too_close_to_tell": 1}, "mean_difference": 0.424, "mean_absolute_difference_as_percent_of_the_mean_size": 18.5, "mean_absolute_difference_in_changes_between_members_as_percent_of_their_mean_size": 14.3}, "RPBE-D3 against r²SCAN+rVV10": {"on_each_member's_sign": {"agree": 10, "disagree": 0}, "on_each_pair's_order": {"agree": 42, "disagree": 1, "too_close_to_tell": 2}, "mean_difference": 0.53, "mean_absolute_difference_as_percent_of_the_mean_size": 24.1, "mean_absolute_difference_in_changes_between_members_as_percent_of_their_mean_size": 32.9}, "HSE06-D3 against r²SCAN+rVV10": {"on_each_member's_sign": {"agree": 10, "disagree": 0}, "on_each_pair's_order": {"agree": 44, "disagree": 0, "too_close_to_tell": 1}, "mean_difference": -0.146, "mean_absolute_difference_as_percent_of_the_mean_size": 6.4, "mean_absolute_difference_in_changes_between_members_as_percent_of_their_mean_size": 9.2}, "ωB97M-V against r²SCAN+rVV10": {"on_each_member's_sign": {"agree": 10, "disagree": 0}, "on_each_pair's_order": {"agree": 43, "disagree": 0, "too_close_to_tell": 2}, "mean_difference": 0.02, "mean_absolute_difference_as_percent_of_the_mean_size": 3.0, "mean_absolute_difference_in_changes_between_members_as_percent_of_their_mean_size": 8.9}}}]}